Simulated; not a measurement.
{"series": "Co at the Σ3 (112)[1-10] symmetric tilt boundary of fcc metals", "what_changes": "the host", "about": "These values are gathered from the members' own records, and the series may have further members that aren't given here. A pair of members is compared in the methods that have both. The methods disagree on it if two put it in opposite orders, each by more than any stated margin, and it's otherwise too close to tell if one is within that margin. Signs are counted likewise. A percentage is null where the mean size is within the margin. Agreement between methods doesn't show that they're right.", "quantities": [{"quantity": "segregation energy, in eV: the guest's lowest form at the boundary less its lowest in the bulk, so negative where it's bound", "methods_and_checks": ["r²SCAN relaxations, from a learned potential's search, with the other methods as single points on those structures, scaled to their own lattices. They're at 0 K, with one guest in a small periodic cell. In our tests on 14 cases in metals, twice the area moved the lowest segregation energy by 0.04 eV on average (6% of the mean size, and at most 0.20 eV), and the change in the work of separation by 0.05 eV on average (5% of the mean size, and at most 0.39 eV). Harder searches on other potentials found a form over 0.05 eV lower, in the bulk or at the boundary, in none of 40 random cases, and on the faces in 1 of 40. This sort missed its lab check, of segregation energies in metals. Differences between guests' enthalpies in one metal were off by 0.43 eV, or 139% of their measured size. The median of three of our higher-energy boundaries stood for a polycrystal. Ours is the lowest site's energy at 0 K, while a measurement is made hot, and averages over many sites."], "members": [{"member": "Cu", "r²SCAN": 0.01, "PBEsol": 0.05, "RPBE": 0.04}, {"member": "Rh", "r²SCAN": -0.12, "PBEsol": -0.16, "RPBE": -0.11}, {"member": "Ir", "r²SCAN": -0.1, "PBEsol": -0.11, "RPBE": -0.1}], "agreement": {"margin": 0.05, "PBEsol against r²SCAN": {"on_each_member's_sign": {"agree": 2, "disagree": 0, "too_close_to_tell": 1}, "on_each_pair's_order": {"agree": 2, "disagree": 0, "too_close_to_tell": 1}, "mean_difference": -0.00333, "mean_absolute_difference_as_percent_of_the_mean_size": 39.1, "mean_absolute_difference_in_changes_between_members_as_percent_of_their_mean_size": 61.5}, "RPBE against r²SCAN": {"on_each_member's_sign": {"agree": 2, "disagree": 0, "too_close_to_tell": 1}, "on_each_pair's_order": {"agree": 2, "disagree": 0, "too_close_to_tell": 1}, "mean_difference": 0.0133, "mean_absolute_difference_as_percent_of_the_mean_size": 17.4, "mean_absolute_difference_in_changes_between_members_as_percent_of_their_mean_size": 23.1}}}, {"quantity": "change in the ideal work of separation, in eV for each guest, when the boundary is parted into two free faces, with the guest in its lowest form on or just under either face", "methods_and_checks": ["r²SCAN relaxations, from a learned potential's search, with the other methods as single points on those structures, scaled to their own lattices. They're at 0 K, with one guest in a small periodic cell. In our tests on 14 cases in metals, twice the area moved the lowest segregation energy by 0.04 eV on average (6% of the mean size, and at most 0.20 eV), and the change in the work of separation by 0.05 eV on average (5% of the mean size, and at most 0.39 eV). Harder searches on other potentials found a form over 0.05 eV lower, in the bulk or at the boundary, in none of 40 random cases, and on the faces in 1 of 40. This sort passed its lab check, of the sign of a guest's effect on cohesion in metals. Most of those measurements are loose, and the size of the change is unchecked."], "members": [{"member": "Cu", "r²SCAN": 0.0, "PBEsol": 0.01, "RPBE": 0.0}, {"member": "Rh", "r²SCAN": -0.16, "PBEsol": -0.04, "RPBE": -0.08}, {"member": "Ir", "r²SCAN": -0.27, "PBEsol": -0.08, "RPBE": -0.11}], "agreement": {"margin": 0.05, "PBEsol against r²SCAN": {"on_each_member's_sign": {"agree": 1, "disagree": 0, "too_close_to_tell": 2}, "on_each_pair's_order": {"agree": 1, "disagree": 0, "too_close_to_tell": 2}, "mean_difference": 0.107, "mean_absolute_difference_as_percent_of_the_mean_size": 74.4, "mean_absolute_difference_in_changes_between_members_as_percent_of_their_mean_size": 66.7}, "RPBE against r²SCAN": {"on_each_member's_sign": {"agree": 2, "disagree": 0, "too_close_to_tell": 1}, "on_each_pair's_order": {"agree": 2, "disagree": 0, "too_close_to_tell": 1}, "mean_difference": 0.08, "mean_absolute_difference_as_percent_of_the_mean_size": 55.8, "mean_absolute_difference_in_changes_between_members_as_percent_of_their_mean_size": 59.3}}}]}